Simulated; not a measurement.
{"material": "P-43m Cu₃NbS₄(110) on P4₂/mnm MgF₂(100)", "family": "junctions of semiconductors and insulators", "design": {"substrate": "MgF2", "film": "Cu3NbS4", "fit": 1}, "method": "One abrupt interface between two stoichiometric slabs in vacuum, at 0 K, with the film strained to the substrate. Indices are on the axes of each space group's standard setting. Each crystal was relaxed beforehand in r²SCAN+rVV10 in VASP. The learned potential PET-MAD ranked its faces and endings, and with D3 chose the arrangement, and but for magnetic metals and some other magnets set the film's thinning and inner displacements and each slab's far face, which DFT holds as they are. r²SCAN+rVV10 in our DFT code (PAW, 480 eV, dipole correction) relaxed up to 6 Å on each side of the interface, and the same atoms of each slab alone, for up to three pairs of endings. The values are those of the pair with the highest work of separation less the cost of its two cuts, which is the potential's less what the bare slabs gain in DFT. That pair's bare film is then compared, by its shape, with a table, made once beforehand, of the substrates that this library's calculations relaxed for the same cut of its face. Here the most like of them lies clearly above the lowest in a cell that tiles this one, of those with no more paired anions. So the film is also started from that lowest slab, strained to fit, and relaxed and run in the same way as the search's. It ends 0.24 J/m² lower, so the work of separation, the film's bare levels and the dipole are that film's. The field that carries the film's band edges to the interface in the joined cell is still fitted with the search's own film. Band edges are those of the unstrained bulk crystals in HSE06, plus any spin–orbit shift, lined up by the atoms' potentials in each slab's middle, and followed to the interface along any field there. The spin–orbit shifts of Cu₃NbS₄ are from r²SCAN in VASP.", "check_against_measurements": {"summary": "The valence offsets were compared with published measurements on 103 pairs, whatever face was measured, and the conduction offsets on 40, many of them derived from measured gaps. They were 0.91 and 0.93 eV off (root mean square). Half of the valence offsets were within 0.38 eV, but 19 missed by over 1 eV, and the worst by 3.9 eV. Sorted afterwards, those with a face that is said to be made neutral by a partly filled plane, or with a warning of a field, did no better than predicting no change, and those with a gap of over 6 eV were about 1.2 eV off. The work and the dipole are unchecked. About a fifth of the library was added after this comparison: most of its magnets, ordered alloys and semimetals, every crystal of over 24 atoms, and those with Pr, Nd or a noble gas.", "properties": {"valence offset": {"bar": "missed, with a mean error in a change of 0.92 eV, against a bar of 0.35 and 1.76 for predicting no change", "least_change_taken_as_resolved": "0.95 eV"}, "conduction offset": {"bar": "missed, with a mean error in a change of 0.70 eV, against a bar of 0.35 and 1.42 for predicting no change", "least_change_taken_as_resolved": "0.95 eV"}}}, "warnings": ["Nothing tests how far the two crystals would react in time, or whether this interface could be grown. Other faces, endings or oxygen contents can give very different values."], "caution": "Some of these results are doubtful; see the notes after them.", "substrate": {"formula": "MgF2", "space_group": "P4_2/mnm", "lattice_lengths_A": [4.586, 4.586, 3.027], "face": "(100)", "cells_in_the_ending": 1, "outer_planes_before_relaxing": "F, Mg at 0.9 Å, F at 1.8 Å, F at 2.3 Å", "on_the_relaxed_bare_face": "each element's outermost atom lies at a depth of 0.0 Å for F and 1.0 Å for Mg", "hse06_gap_eV": 9.63, "r2scan_rvv10_gap_without_spin_orbit_coupling_eV": 8.14, "spin_orbit_coupling_included": false, "bare_ionisation_energy_eV": 11.62, "bare_electron_affinity_eV": 1.98}, "film": {"formula": "Cu3NbS4", "space_group": "P-43m", "lattice_lengths_A": [5.448, 5.448, 5.448], "face": "(110)", "cells_in_the_ending": 1, "outer_planes_before_relaxing": "CuS, CuNbS₂ at 1.9 Å (the cut goes through a plane of Cu₂S₂, and leaves it partly filled, with CuS)", "on_the_relaxed_bare_face": "each element's outermost atom lies at a depth of 0.0 Å for S, 1.7 Å for Nb and 1.9 Å for Cu", "note": "The lattice lengths are the unstrained crystal's, and the bare levels the strained film's.", "hse06_gap_eV": 2.58, "r2scan_rvv10_gap_without_spin_orbit_coupling_eV": 1.81, "spin_orbit_coupling_included": true, "bare_ionisation_energy_eV": 7.5, "bare_electron_affinity_eV": 4.92}, "fit": "1 cell of Cu₃NbS₄(110) on 3 of MgF₂(100), with [001] along [01-1], in 41.6 Å² and 112 atoms; the film is strained by +3.1% and −3.8% in the plane and +0.7% along its normal", "values": {"valence_offset_eV": null, "conduction_offset_eV": null, "work_of_separation_J_per_m2": 0.32, "shortest_distance_across_A": 2.0, "interface_dipole_eV": null, "alignment": null}, "standard_errors": {}, "definitions": {"valence_offset_eV": "The film's valence edge less the substrate's.", "conduction_offset_eV": "The film's conduction edge less the substrate's.", "work_of_separation_J_per_m2": "The energy to part the interface into two relaxed slabs, with the film still strained.", "shortest_distance_across_A": "The shortest distance between an atom of the substrate and one of the film.", "interface_dipole_eV": "How far joining raises the film's levels against the substrate's, from where a common vacuum level puts them."}, "search": ["the learned potential PET-MAD, with D3's dispersion, relaxed 32 placings, and has a work of separation of 0.59 J/m² for this one, against its own bare slabs", "MgF₂ ends, before relaxing and in one cell of its face, in F, Mg at 0.9 Å, F at 1.8 Å, F at 2.3 Å", "Cu₃NbS₄ ends, before relaxing and in one cell of its face, in CuS, CuNbS₂ at 1.9 Å (the cut goes through a plane of Cu₂S₂, and leaves it partly filled, with CuS)"], "other_endings": [], "bonding": "shortest distance across 2.00 Å (Cu–F, the film's atom first); contacts within 1.17 times their covalent radii and 0.7 Å of both atoms' shortest: Cu–F 2.4 per nm² at 2.00 Å, S–Mg 2.4 per nm² at 2.60 Å", "structure": {"cell_A": [[3.027, 4.586, 0.0], [-6.053, 4.586, 0.0], [0.0, 0.0, 51.84]], "symbols": "F Mg F F Mg F F Mg F F Mg F F Mg F F Mg F F Mg F F Mg F F Mg F F Mg F F Mg F F Mg F F Mg F F Mg F F Mg F F Mg F F Mg F F Mg F F Mg F F Mg F F Mg F F Mg F F Mg F F Mg F Cu S Cu Nb S S S Cu Cu S Cu Nb S S S Cu Cu S Cu Nb S S S Cu Cu S Cu Nb S S S Cu Cu S Cu Nb S S S Cu", "substrate_atoms": 72, "positions_from_the_learned_potential_A": [[-3.03, 6.22, 6.52], [-1.51, 6.82, 7.5], [-3.03, 7.89, 8.34], [-1.51, 5.54, 8.96], [-3.03, 4.59, 9.84], [-4.54, 3.66, 10.72], [-3.03, 5.96, 11.24], [-1.51, 6.88, 12.15], [-3.03, 7.78, 13.05], [-1.51, 5.49, 13.53], [-3.03, 4.59, 14.44], [-4.54, 3.68, 15.34], [-3.03, 5.97, 15.83], [-1.51, 6.88, 16.73], [-3.03, 7.78, 17.64], [-1.51, 5.49, 18.12], [-3.03, 4.59, 19.02], [-4.54, 3.66, 19.92], [-3.04, 5.93, 20.47], [-1.5, 6.86, 21.3], [-2.99, 7.81, 22.2], [-1.48, 5.63, 22.85], [-3.01, 4.62, 23.53], [-4.52, 4.11, 24.74], [-0.0, 1.64, 6.52], [-4.54, 6.82, 7.5], [-0.0, 3.31, 8.34], [-4.54, 5.54, 8.96], [-0.0, 0.0, 9.84], [1.51, 3.66, 10.72], [0.0, 1.37, 11.24], [1.51, 2.29, 12.15], [-0.0, 3.2, 13.05], [-4.54, 5.49, 13.53], [0.0, 0.0, 14.44], [1.51, 3.68, 15.34], [0.0, 1.39, 15.83], [1.51, 2.29, 16.73], [-0.0, 3.2, 17.64], [-4.54, 5.49, 18.12], [0.0, 0.0, 19.02], [1.52, 3.68, 19.93], [-0.01, 1.36, 20.47], [1.5, 2.33, 21.33], [-0.02, 3.26, 22.25], [-4.57, 5.58, 22.79], [-3.06, 9.12, 23.61], [1.6, 3.62, 24.5], [-0.0, 6.22, 6.52], [-1.51, 2.24, 7.5], [-3.03, 3.31, 8.34], [1.51, 5.54, 8.96], [-0.0, 4.59, 9.84], [-1.51, 3.66, 10.72], [0.0, 5.96, 11.24], [-1.51, 2.29, 12.15], [-3.03, 3.2, 13.05], [1.51, 5.49, 13.53], [-0.0, 4.59, 14.44], [-1.51, 3.68, 15.34], [0.0, 5.97, 15.83], [-1.51, 2.29, 16.73], [-3.03, 3.2, 17.64], [1.51, 5.49, 18.12], [-0.0, 4.59, 19.02], [-1.51, 3.67, 19.95], [0.02, 5.94, 20.46], [-1.51, 2.3, 21.36], [-3.05, 3.25, 22.2], [1.51, 5.59, 22.88], [0.02, 4.49, 23.8], [-1.64, 3.82, 24.58], [-3.67, 3.24, 44.91], [0.2, 5.83, 45.32], [-0.32, 4.61, 43.4], [-1.77, 2.28, 43.5], [-2.64, 4.48, 43.37], [0.5, 2.41, 43.39], [0.51, 5.78, 41.58], [-0.21, 1.21, 41.53], [-3.27, 3.38, 41.44], [-2.56, 8.08, 41.43], [-3.26, 6.85, 39.55], [-4.82, 4.58, 39.55], [0.49, 2.18, 39.55], [-2.51, 4.6, 39.55], [-2.56, 8.07, 37.66], [-3.27, 3.45, 37.64], [-0.24, 1.14, 37.58], [0.47, 5.78, 37.56], [-0.23, 4.56, 35.67], [-1.79, 2.29, 35.67], [-2.54, 4.48, 35.67], [0.51, 2.3, 35.67], [0.47, 5.78, 33.78], [-0.24, 1.15, 33.76], [-3.27, 3.43, 33.7], [-2.55, 8.08, 33.68], [-3.26, 6.85, 31.8], [-4.82, 4.58, 31.79], [0.49, 2.18, 31.79], [-2.51, 4.6, 31.79], [-2.56, 8.08, 29.91], [-3.27, 3.38, 29.91], [-0.21, 1.19, 29.81], [0.5, 5.77, 29.78], [-0.32, 4.57, 27.96], [-1.79, 2.27, 27.87], [-2.63, 4.47, 27.98], [0.48, 2.38, 27.94], [0.15, 5.84, 26.07], [-3.54, 3.36, 26.28]], "relaxed_positions_A": [[-3.03, 6.22, 6.52], [-1.51, 6.82, 7.5], [-3.03, 7.89, 8.34], [-1.51, 5.54, 8.96], [-3.03, 4.59, 9.84], [-4.54, 3.66, 10.72], [-3.03, 5.96, 11.24], [-1.51, 6.88, 12.15], [-3.03, 7.78, 13.05], [-1.51, 5.49, 13.53], [-3.03, 4.59, 14.44], [-4.54, 3.68, 15.34], [-3.03, 5.97, 15.83], [-1.51, 6.88, 16.73], [-3.03, 7.78, 17.64], [-1.51, 5.49, 18.12], [-3.03, 4.59, 19.02], [-4.54, 3.65, 19.9], [-3.04, 5.94, 20.47], [-1.5, 6.87, 21.31], [-2.98, 7.84, 22.18], [-1.48, 5.64, 22.85], [-3.01, 4.61, 23.54], [-4.51, 4.08, 24.71], [-0.0, 1.64, 6.52], [-4.54, 6.82, 7.5], [-0.0, 3.31, 8.34], [-4.54, 5.54, 8.96], [-0.0, 0.0, 9.84], [1.51, 3.66, 10.72], [0.0, 1.37, 11.24], [1.51, 2.29, 12.15], [0.0, 3.2, 13.05], [-4.54, 5.49, 13.53], [0.0, 0.0, 14.44], [1.51, 3.68, 15.34], [0.0, 1.39, 15.83], [1.51, 2.29, 16.73], [0.0, 3.2, 17.64], [-4.54, 5.49, 18.12], [0.0, 0.0, 19.02], [1.52, 3.67, 19.92], [-0.0, 1.37, 20.46], [1.5, 2.34, 21.35], [-0.01, 3.28, 22.22], [-4.56, 5.58, 22.79], [-3.05, 9.13, 23.64], [1.6, 3.58, 24.45], [-0.0, 6.22, 6.52], [-1.51, 2.24, 7.5], [-3.03, 3.31, 8.34], [1.51, 5.54, 8.96], [-0.0, 4.59, 9.84], [-1.51, 3.66, 10.72], [0.0, 5.96, 11.24], [-1.51, 2.29, 12.15], [-3.03, 3.2, 13.05], [1.51, 5.49, 13.53], [0.0, 4.59, 14.44], [-1.51, 3.68, 15.34], [0.0, 5.97, 15.83], [-1.51, 2.29, 16.73], [-3.03, 3.2, 17.64], [1.51, 5.49, 18.12], [0.0, 4.59, 19.02], [-1.51, 3.67, 19.93], [0.02, 5.95, 20.45], [-1.51, 2.3, 21.37], [-3.05, 3.27, 22.16], [1.51, 5.59, 22.87], [0.02, 4.49, 23.81], [-1.62, 3.77, 24.51], [-3.68, 3.19, 44.91], [0.19, 5.78, 45.33], [-0.33, 4.56, 43.41], [-1.79, 2.23, 43.5], [-2.66, 4.43, 43.37], [0.48, 2.36, 43.39], [0.5, 5.74, 41.59], [-0.22, 1.16, 41.53], [-3.28, 3.33, 41.44], [-2.58, 8.03, 41.43], [-3.27, 6.81, 39.56], [-4.83, 4.54, 39.55], [0.47, 2.14, 39.55], [-2.53, 4.55, 39.55], [-2.57, 8.03, 37.67], [-3.28, 3.4, 37.64], [-0.25, 1.1, 37.58], [0.46, 5.74, 37.56], [-0.24, 4.51, 35.68], [-1.81, 2.25, 35.67], [-2.55, 4.43, 35.67], [0.5, 2.26, 35.67], [0.46, 5.73, 33.79], [-0.25, 1.11, 33.76], [-3.28, 3.39, 33.7], [-2.57, 8.03, 33.68], [-3.27, 6.81, 31.8], [-4.83, 4.54, 31.79], [0.47, 2.14, 31.79], [-2.53, 4.55, 31.8], [-2.58, 8.03, 29.91], [-3.28, 3.33, 29.91], [-0.23, 1.14, 29.81], [0.48, 5.73, 29.79], [-0.33, 4.54, 27.98], [-1.81, 2.23, 27.87], [-2.64, 4.42, 27.98], [0.47, 2.34, 27.94], [0.14, 5.8, 26.06], [-3.56, 3.32, 26.29]], "largest_force_eV_per_A": 0.074}, "notes_on_the_results": {"warnings": ["Cu₃NbS₄'s bare levels, and so the dipole, are those of its partly filled plane, and may be far from a real surface's. So may the line-up, where the crystals hardly bond.", "Alone, the slab of Cu₃NbS₄ has rearranged, moving an atom of Cu by 4.1 Å. Its bare levels are that slab's, and the work is measured against it.", "The joined cell is the search's own, and wasn't started again from the lower bare film, so it may not be the lowest. A lower one would have a higher work, and could have another line-up and dipole.", "The comparison with measurements had each search's own bare slabs and joined cell, so it doesn't test a work that is found this way."], "why_null": "Values of valence_offset_eV, conduction_offset_eV, interface_dipole_eV and alignment that aren't known to be sound are left out."}, "run_times": ["structure search with the learned potential PET-MAD and D3 (112 atoms): 255 s on 16 vCPUs (AMD EPYC).", "r²SCAN+rVV10 potentials and edges of a bulk crystal in our DFT code, 2 runs (6 to 8 atoms): 3 to 8 s each on 16 vCPUs (AMD EPYC, Intel Xeon).", "HSE06 band edges of a bulk crystal in our DFT code, 2 runs (6 to 8 atoms): 5 to 28 s each on 16 vCPUs (AMD EPYC, Intel Xeon).", "r²SCAN+rVV10 relaxation of a slab in our DFT code, 3 runs (40 to 112 atoms): 47 to 270 s each on 16 vCPUs (Intel Xeon).", "r²SCAN+rVV10 single point of a slab in our DFT code, 3 runs (40 to 112 atoms): 41 to 137 s each on 16 vCPUs (Intel Xeon).", "r²SCAN+rVV10 relaxation of the film that starts from the table's slab in our DFT code (40 atoms): 79 s on 16 vCPUs (Intel Xeon).", "r²SCAN+rVV10 single point of the film that starts from the table's slab in our DFT code (40 atoms): 177 s on 16 vCPUs (Intel Xeon).", "HSE06 band edges of MgF₂, at listed points and over the zone, in our DFT code (6 atoms): 9 s on 16 vCPUs (AMD EPYC).", "HSE06 band edges of Cu₃NbS₄, at listed points and over the zone, in our DFT code (8 atoms): 17 s on 16 vCPUs (AMD EPYC)."]}